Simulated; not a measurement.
{"material": "F-43m ScNiSb(110) on P6₃/m Si₃N₄(11-20)", "family": "junctions of semiconductors and insulators", "design": {"substrate": "Si3N4", "film": "ScNiSb", "fit": 1}, "method": "One abrupt interface between two stoichiometric slabs in vacuum, at 0 K, with the film strained to the substrate. Indices are on the axes of each space group's standard setting. Each crystal was relaxed beforehand in r²SCAN+rVV10 in VASP. The learned potential PET-MAD ranked its faces and endings, and with D3 chose the arrangement, and but for magnetic metals and some other magnets set the film's thinning and inner displacements and each slab's far face, which DFT holds as they are. r²SCAN+rVV10 in our DFT code (PAW, 480 eV, dipole correction) relaxed up to 6 Å on each side of the interface, and the same atoms of each slab alone, for up to three pairs of endings. The values are those of the pair with the highest work of separation less the cost of its two cuts, which is the potential's less what the bare slabs gain in DFT. Band edges are those of the unstrained bulk crystals in HSE06, plus any spin–orbit shift from r²SCAN in VASP, lined up by the atoms' potentials in each slab's middle, and followed to the interface along any field there.", "check_against_measurements": {"summary": "The valence offsets were compared with published measurements on 103 pairs, whatever face was measured, and the conduction offsets on 40, many of them derived from measured gaps. They were 0.91 and 0.93 eV off (root mean square). Half of the valence offsets were within 0.38 eV, but 19 missed by over 1 eV, and the worst by 3.9 eV. Sorted afterwards, those with a face that is said to be made neutral by a partly filled plane, or with a warning of a field, did no better than predicting no change, and those with a gap of over 6 eV were about 1.2 eV off. The work and the dipole are unchecked. About a fifth of the library was added after this comparison: most of its magnets, ordered alloys and semimetals, every crystal of over 24 atoms, and those with Pr, Nd or a noble gas.", "properties": {"valence offset": {"bar": "missed, with a mean error in a change of 0.92 eV, against a bar of 0.35 and 1.76 for predicting no change", "least_change_taken_as_resolved": "0.95 eV"}, "conduction offset": {"bar": "missed, with a mean error in a change of 0.70 eV, against a bar of 0.35 and 1.42 for predicting no change", "least_change_taken_as_resolved": "0.95 eV"}}}, "known_limit": "Our DFT code often warns that a k-mesh, which is shifted off Γ, lacks the crystal's symmetry. For 107 bulk crystals with that warning, the HSE06 gaps were within 0.1 eV of VASP's. Its effect on the slabs is untested.", "warnings": ["Nothing tests how far the two crystals would react in time, or whether this interface could be grown. Other faces, endings or oxygen contents can give very different values."], "caution": "Some of these results are doubtful; see the notes after them.", "substrate": {"formula": "Si3N4", "space_group": "P6_3/m", "lattice_lengths_A": [7.597, 7.597, 2.903], "face": "(11-20)", "cells_in_the_ending": 1, "outer_planes_before_relaxing": "N, Si₂N at 1.0 Å, N at 1.4 Å, SiN₂ at 2.4 Å (the cut goes through a plane of Si₂N₂, and leaves it partly filled, with N)", "on_the_relaxed_bare_face": "each element's outermost atom lies at a depth of 0.0 Å for N and 0.6 Å for Si", "hse06_gap_eV": 5.79, "r2scan_rvv10_gap_without_spin_orbit_coupling_eV": 4.97, "spin_orbit_coupling_included": false, "bare_ionisation_energy_eV": 10.05, "bare_electron_affinity_eV": 4.26}, "film": {"formula": "ScNiSb", "space_group": "F-43m", "lattice_lengths_A": [6.066, 6.066, 6.066], "face": "(110)", "cells_in_the_ending": 1, "outer_planes_before_relaxing": "ScNiSb, ScNiSb at 2.1 Å", "on_the_relaxed_bare_face": "each element's outermost atom lies at a depth of 0.0 Å for Sb, 0.3 Å for Sc and 0.3 Å for Ni", "note": "The lattice lengths are the unstrained crystal's, and the bare levels the strained film's.", "hse06_gap_eV": 0.36, "r2scan_rvv10_gap_without_spin_orbit_coupling_eV": 0.35, "spin_orbit_coupling_included": true, "bare_ionisation_energy_eV": 4.09, "bare_electron_affinity_eV": 3.73}, "fit": "3 cells of ScNiSb(110) on 2 of Si₃N₄(11-20), with [001] along [0001], in 76.4 Å² and 239 atoms; the film is strained by +2.3% and −4.3% in the plane and +0.7% along its normal", "values": {"valence_offset_eV": 2.45, "conduction_offset_eV": -2.98, "work_of_separation_J_per_m2": 2.18, "shortest_distance_across_A": 1.95, "interface_dipole_eV": -3.52, "alignment": "straddling (type I), with the lower conduction edge in ScNiSb and the higher valence edge in ScNiSb"}, "standard_errors": {"valence_offset_eV": 0.08, "conduction_offset_eV": 0.08, "interface_dipole_eV": 0.08}, "definitions": {"valence_offset_eV": "The film's valence edge less the substrate's.", "conduction_offset_eV": "The film's conduction edge less the substrate's.", "work_of_separation_J_per_m2": "The energy to part the interface into two relaxed slabs, with the film still strained.", "shortest_distance_across_A": "The shortest distance between an atom of the substrate and one of the film.", "interface_dipole_eV": "How far joining raises the film's levels against the substrate's, from where a common vacuum level puts them.", "standard_errors": "Rough allowances for tied endings, a field in a slab, charge in r²SCAN's bands or a semimetal's gap on the k-mesh. They aren't statistical, and leave out the method's own error."}, "search": ["the learned potential PET-MAD, with D3's dispersion, relaxed 32 placings of 2 pairs of endings, and has a work of separation of 2.14 J/m² for this one", "Si₃N₄ ends, before relaxing and in one cell of its face, in N, Si₂N at 1.0 Å, N at 1.4 Å, SiN₂ at 2.4 Å (the cut goes through a plane of Si₂N₂, and leaves it partly filled, with N)", "ScNiSb ends, before relaxing and in one cell of its face, in ScNiSb, ScNiSb at 2.1 Å"], "other_endings": ["in the same DFT with Si₃N₄ ending in Si₂N, N at 1.1 Å, N at 1.4 Å, SiN₂ at 2.3 Å (the cut goes through a plane of Si₂N₂, and leaves it partly filled, with Si₂N), which ranks 1.13 J/m² behind: valence offset +1.05 eV, conduction offset −4.38 eV, dipole −1.44 eV and work of separation 1.54 J/m², with a bare ionisation energy of 6.57 eV for Si₃N₄ and Ni–Si nearest across (its joined cell's furthest atom, of Si, moved 0.82 Å; less sure, for a field in a slab, next to no gap in the joined cell and states deep in a bare slab's gap)"], "bonding": "shortest distance across 1.95 Å (Ni–N, the film's atom first); contacts within 1.17 times their covalent radii and 0.7 Å of both atoms' shortest: Ni–N 2.6 per nm² at 1.95–2.07 Å, Sc–N 5.2 per nm² at 2.05–2.31 Å, Ni–Si 2.6 per nm² at 2.34–2.37 Å, Sc–Si 2.6 per nm² at 2.66–2.96 Å", "structure": {"cell_A": [[5.805, 0.0, 0.0], [0.0, 13.159, 0.0], [0.0, 0.0, 57.6]], "symbols": "N Si N Si N Si N N Si N N Si N Si Si N Si N N Si N N Si N N Si N Si Si N Si N N Si N N Si N N Si N Si Si N Si N N Si N N Si N N Si N Si Si N Si N N Si N N Si N Si N Si N N Si N Si N Si N N Si N N Si N Si Si N Si N N Si N N Si N N Si N Si Si N Si N N Si N N Si N N Si N Si Si N Si N N Si N N Si N N Si N Si Si N Si N N Si N N Si N Si N Si N Sc Ni Sb Sc Ni Sb Sc Ni Sb Sc Ni Sb Sc Ni Sb Sc Ni Sb Sc Ni Sb Sc Ni Sb Sc Ni Sb Sc Ni Sb Sc Ni Sb Sc Ni Sb Sc Ni Sb Sc Ni Sb Sc Ni Sb Sc Ni Sb Sc Ni Sb Sc Ni Sb Sc Ni Sb Sc Ni Sb Sc Ni Sb Sc Ni Sb Sc Ni Sb Sc Ni Sb Sc Ni Sb Sc Ni Sb Sc Ni Sb Sc Ni Sb Sc Ni Sb Sc Ni Sb Sc Ni Sb Sc Ni Sb Sc Ni Sb", "substrate_atoms": 140, "positions_from_the_learned_potential_A": [[2.18, 8.69, 7.22], [0.72, 8.3, 7.8], [0.72, 6.36, 8.08], [2.18, 5.62, 8.5], [0.72, 2.19, 8.52], [2.18, 2.52, 9.2], [2.17, 4.36, 9.56], [0.72, 8.64, 9.64], [0.73, 10.05, 10.5], [2.18, 10.93, 10.7], [2.18, 2.01, 10.95], [0.73, 7.56, 10.94], [2.18, 6.65, 11.06], [2.18, 4.88, 11.16], [0.72, 1.58, 11.75], [0.72, 12.98, 11.97], [2.18, 12.09, 12.04], [0.73, 4.54, 12.01], [0.73, 8.87, 12.23], [2.18, 9.28, 13.19], [2.18, 10.97, 13.38], [0.73, 2.19, 13.38], [0.73, 3.91, 13.6], [2.18, 4.41, 14.4], [2.18, 8.55, 14.75], [0.73, 1.15, 14.76], [2.18, 0.2, 14.79], [2.18, 11.64, 14.97], [0.73, 8.1, 15.59], [0.73, 6.38, 15.77], [2.18, 5.43, 15.8], [0.73, 11.19, 15.81], [0.73, 2.17, 16.16], [2.18, 2.67, 16.97], [2.18, 4.39, 17.18], [0.73, 8.77, 17.18], [0.73, 10.49, 17.4], [2.18, 10.99, 18.2], [2.18, 1.97, 18.55], [0.73, 7.73, 18.56], [2.18, 6.78, 18.59], [2.18, 5.06, 18.77], [0.73, 1.52, 19.39], [0.73, 12.96, 19.57], [2.18, 12.01, 19.6], [0.73, 4.61, 19.61], [0.73, 8.75, 19.96], [2.18, 9.25, 20.76], [2.18, 10.97, 20.99], [0.73, 2.16, 20.98], [0.75, 3.86, 21.17], [2.18, 4.4, 21.92], [2.18, 8.6, 22.34], [0.75, 1.11, 22.36], [2.18, 0.17, 22.4], [2.18, 11.61, 22.61], [0.73, 8.15, 23.14], [0.73, 6.43, 23.18], [2.17, 5.48, 23.25], [0.73, 11.22, 23.47], [0.75, 2.21, 23.71], [2.17, 2.72, 24.73], [2.16, 4.52, 24.63], [0.78, 8.77, 24.71], [0.74, 10.48, 25.07], [2.17, 10.91, 25.95], [0.59, 7.82, 26.1], [2.17, 6.98, 26.42], [2.19, 5.21, 26.2], [0.79, 4.6, 27.01], [5.08, 8.69, 7.22], [3.63, 8.3, 7.8], [3.63, 6.36, 8.08], [5.08, 5.62, 8.5], [3.63, 2.19, 8.52], [5.08, 2.52, 9.2], [5.08, 4.36, 9.56], [3.63, 8.64, 9.64], [3.63, 10.05, 10.5], [5.08, 10.93, 10.7], [5.08, 2.01, 10.95], [3.63, 7.56, 10.94], [5.08, 6.65, 11.06], [5.08, 4.88, 11.16], [3.63, 1.58, 11.75], [3.63, 12.98, 11.97], [5.08, 12.09, 12.04], [3.63, 4.54, 12.01], [3.63, 8.87, 12.23], [5.08, 9.28, 13.19], [5.08, 10.97, 13.38], [3.63, 2.19, 13.38], [3.63, 3.91, 13.6], [5.08, 4.41, 14.4], [5.08, 8.55, 14.75], [3.63, 1.15, 14.76], [5.08, 0.2, 14.79], [5.08, 11.64, 14.97], [3.63, 8.1, 15.59], [3.63, 6.38, 15.77], [5.08, 5.43, 15.8], [3.63, 11.19, 15.81], [3.63, 2.17, 16.16], [5.08, 2.67, 16.97], [5.08, 4.39, 17.18], [3.63, 8.77, 17.18], [3.63, 10.49, 17.4], [5.08, 10.99, 18.2], [5.08, 1.97, 18.55], [3.63, 7.73, 18.56], [5.08, 6.78, 18.59], [5.08, 5.06, 18.77], [3.63, 1.52, 19.39], [3.63, 12.96, 19.57], [5.08, 12.01, 19.6], [3.63, 4.61, 19.61], [3.63, 8.75, 19.96], [5.08, 9.25, 20.76], [5.08, 10.97, 20.99], [3.63, 2.16, 20.97], [3.61, 3.86, 21.17], [5.08, 4.21, 22.14], [5.08, 8.61, 22.35], [3.61, 1.11, 22.36], [5.08, 0.19, 22.39], [5.08, 11.62, 22.61], [3.62, 8.16, 23.17], [3.62, 6.43, 23.2], [5.07, 5.57, 23.4], [3.63, 11.21, 23.49], [3.6, 2.21, 23.71], [5.08, 3.03, 23.77], [5.07, 4.42, 24.67], [3.59, 8.76, 24.76], [3.63, 10.49, 25.1], [5.1, 10.72, 25.94], [3.78, 7.8, 26.15], [5.09, 6.67, 25.87], [5.05, 4.97, 26.3], [3.54, 4.56, 27.03], [1.94, 11.56, 50.13], [0.42, 0.59, 50.09], [4.85, 11.56, 50.38], [4.89, 0.6, 48.1], [3.44, 11.56, 48.05], [2.0, 0.6, 48.07], [1.99, 11.56, 45.92], [0.54, 0.6, 45.92], [4.9, 11.56, 45.92], [4.89, 0.6, 43.78], [3.44, 11.56, 43.78], [2.0, 0.6, 43.78], [1.99, 11.56, 41.62], [0.54, 0.6, 41.62], [4.9, 11.56, 41.62], [4.89, 0.6, 39.46], [3.44, 11.56, 39.46], [2.0, 0.6, 39.46], [1.99, 11.56, 37.3], [0.54, 0.6, 37.3], [4.9, 11.56, 37.3], [4.89, 0.6, 35.14], [3.44, 11.56, 35.14], [2.0, 0.6, 35.14], [1.99, 11.59, 32.96], [0.55, 0.59, 32.99], [4.89, 11.55, 33.01], [4.9, 0.51, 30.89], [3.44, 11.56, 30.85], [2.02, 0.58, 30.7], [1.92, 11.22, 28.0], [0.43, 0.48, 28.78], [4.79, 11.57, 28.62], [1.94, 2.79, 50.13], [0.42, 4.98, 50.09], [4.85, 2.79, 50.38], [4.89, 4.98, 48.1], [3.44, 2.79, 48.05], [2.0, 4.98, 48.07], [1.99, 2.79, 45.92], [0.54, 4.98, 45.92], [4.9, 2.79, 45.92], [4.89, 4.98, 43.78], [3.44, 2.79, 43.78], [2.0, 4.98, 43.78], [1.99, 2.79, 41.62], [0.54, 4.98, 41.62], [4.9, 2.79, 41.62], [4.89, 4.98, 39.46], [3.44, 2.79, 39.46], [2.0, 4.98, 39.46], [1.99, 2.79, 37.3], [0.54, 4.98, 37.3], [4.9, 2.79, 37.3], [4.89, 4.98, 35.14], [3.44, 2.79, 35.14], [2.0, 4.98, 35.14], [1.98, 2.76, 32.95], [0.54, 4.98, 33.01], [4.88, 2.78, 32.99], [4.89, 5.0, 30.92], [3.44, 2.78, 30.81], [2.01, 4.97, 30.85], [2.25, 3.15, 27.94], [0.56, 5.06, 28.86], [5.15, 2.7, 28.98], [1.94, 7.18, 50.13], [0.42, 9.37, 50.09], [4.85, 7.17, 50.38], [4.89, 9.37, 48.1], [3.44, 7.18, 48.05], [2.0, 9.37, 48.07], [1.99, 7.18, 45.92], [0.54, 9.37, 45.92], [4.9, 7.18, 45.92], [4.89, 9.37, 43.78], [3.44, 7.18, 43.78], [2.0, 9.37, 43.78], [1.99, 7.18, 41.62], [0.54, 9.37, 41.62], [4.9, 7.18, 41.62], [4.89, 9.37, 39.46], [3.44, 7.18, 39.46], [2.0, 9.37, 39.46], [1.99, 7.18, 37.3], [0.54, 9.37, 37.3], [4.9, 7.18, 37.3], [4.89, 9.37, 35.14], [3.44, 7.18, 35.14], [2.0, 9.37, 35.14], [1.98, 7.18, 33.01], [0.54, 9.38, 33.0], [4.9, 7.21, 33.01], [4.97, 9.46, 30.76], [3.41, 7.2, 30.95], [2.04, 9.41, 30.85], [1.97, 7.28, 28.71], [5.14, 9.27, 27.4], [4.9, 7.24, 28.93]], "relaxed_positions_A": [[2.18, 8.69, 7.22], [0.72, 8.3, 7.8], [0.72, 6.36, 8.08], [2.18, 5.62, 8.5], [0.72, 2.19, 8.52], [2.18, 2.52, 9.2], [2.17, 4.36, 9.56], [0.72, 8.64, 9.64], [0.73, 10.05, 10.5], [2.18, 10.93, 10.7], [2.18, 2.01, 10.95], [0.73, 7.56, 10.94], [2.18, 6.65, 11.06], [2.18, 4.88, 11.16], [0.72, 1.58, 11.75], [0.72, 12.98, 11.97], [2.18, 12.09, 12.04], [0.73, 4.54, 12.01], [0.73, 8.87, 12.23], [2.18, 9.28, 13.19], [2.18, 10.97, 13.38], [0.73, 2.19, 13.38], [0.73, 3.91, 13.6], [2.18, 4.41, 14.4], [2.18, 8.55, 14.75], [0.73, 1.15, 14.76], [2.18, 0.2, 14.79], [2.18, 11.64, 14.97], [0.73, 8.1, 15.59], [0.73, 6.38, 15.77], [2.18, 5.43, 15.8], [0.73, 11.19, 15.81], [0.73, 2.17, 16.16], [2.18, 2.67, 16.97], [2.18, 4.39, 17.18], [0.73, 8.77, 17.18], [0.73, 10.49, 17.4], [2.18, 10.99, 18.2], [2.18, 1.97, 18.55], [0.73, 7.73, 18.56], [2.18, 6.78, 18.59], [2.18, 5.06, 18.77], [0.73, 1.52, 19.39], [0.73, 12.96, 19.57], [2.18, 12.01, 19.6], [0.73, 4.61, 19.61], [0.73, 8.75, 19.96], [2.18, 9.25, 20.76], [2.18, 10.97, 20.98], [0.73, 2.16, 20.97], [0.74, 3.86, 21.18], [2.18, 4.41, 21.92], [2.18, 8.6, 22.33], [0.74, 1.11, 22.37], [2.18, 0.17, 22.38], [2.18, 11.61, 22.61], [0.73, 8.16, 23.15], [0.73, 6.43, 23.19], [2.17, 5.48, 23.26], [0.73, 11.21, 23.46], [0.74, 2.2, 23.72], [2.17, 2.72, 24.78], [2.17, 4.51, 24.63], [0.78, 8.76, 24.72], [0.73, 10.47, 25.07], [2.17, 10.9, 25.94], [0.6, 7.85, 26.15], [2.18, 6.96, 26.41], [2.19, 5.21, 26.2], [0.8, 4.59, 27.01], [5.08, 8.69, 7.22], [3.63, 8.3, 7.8], [3.63, 6.36, 8.08], [5.08, 5.62, 8.5], [3.63, 2.19, 8.52], [5.08, 2.52, 9.2], [5.08, 4.36, 9.56], [3.63, 8.64, 9.64], [3.63, 10.05, 10.5], [5.08, 10.93, 10.7], [5.08, 2.01, 10.95], [3.63, 7.56, 10.94], [5.08, 6.65, 11.06], [5.08, 4.88, 11.16], [3.63, 1.58, 11.75], [3.63, 12.98, 11.97], [5.08, 12.09, 12.04], [3.63, 4.54, 12.01], [3.63, 8.87, 12.23], [5.08, 9.28, 13.19], [5.08, 10.97, 13.38], [3.63, 2.19, 13.38], [3.63, 3.91, 13.6], [5.08, 4.41, 14.4], [5.08, 8.55, 14.75], [3.63, 1.15, 14.76], [5.08, 0.2, 14.79], [5.08, 11.64, 14.97], [3.63, 8.1, 15.59], [3.63, 6.38, 15.77], [5.08, 5.43, 15.8], [3.63, 11.19, 15.81], [3.63, 2.17, 16.16], [5.08, 2.67, 16.97], [5.08, 4.39, 17.18], [3.63, 8.77, 17.18], [3.63, 10.49, 17.4], [5.08, 10.99, 18.2], [5.08, 1.97, 18.55], [3.63, 7.73, 18.56], [5.08, 6.78, 18.59], [5.08, 5.06, 18.77], [3.63, 1.52, 19.39], [3.63, 12.96, 19.57], [5.08, 12.01, 19.6], [3.63, 4.61, 19.61], [3.63, 8.75, 19.96], [5.08, 9.25, 20.76], [5.08, 10.97, 20.98], [3.62, 2.16, 20.97], [3.61, 3.86, 21.18], [5.08, 4.22, 22.14], [5.08, 8.61, 22.35], [3.61, 1.11, 22.38], [5.08, 0.19, 22.37], [5.08, 11.62, 22.61], [3.62, 8.17, 23.18], [3.62, 6.43, 23.2], [5.08, 5.57, 23.42], [3.63, 11.21, 23.48], [3.6, 2.2, 23.73], [5.08, 3.03, 23.81], [5.07, 4.43, 24.69], [3.59, 8.77, 24.75], [3.63, 10.48, 25.1], [5.1, 10.74, 25.93], [3.76, 7.85, 26.19], [5.08, 6.69, 25.92], [5.06, 5.0, 26.32], [3.55, 4.55, 27.04], [1.93, 11.55, 50.2], [0.41, 0.58, 50.16], [4.84, 11.55, 50.44], [4.88, 0.59, 48.17], [3.42, 11.55, 48.12], [1.99, 0.59, 48.13], [1.98, 11.55, 45.99], [0.53, 0.58, 45.99], [4.89, 11.55, 45.98], [4.88, 0.59, 43.85], [3.43, 11.55, 43.85], [1.99, 0.59, 43.85], [1.98, 11.55, 41.69], [0.53, 0.59, 41.69], [4.89, 11.55, 41.69], [4.88, 0.59, 39.53], [3.43, 11.55, 39.53], [1.99, 0.59, 39.52], [1.98, 11.55, 37.37], [0.53, 0.59, 37.37], [4.89, 11.55, 37.36], [4.88, 0.59, 35.21], [3.43, 11.55, 35.21], [1.99, 0.59, 35.2], [1.96, 11.56, 33.02], [0.54, 0.58, 33.05], [4.87, 11.54, 33.06], [4.86, 0.5, 30.93], [3.4, 11.55, 30.89], [1.98, 0.6, 30.82], [1.93, 10.9, 27.97], [0.42, 0.48, 28.86], [4.85, 11.56, 28.77], [1.93, 2.78, 50.2], [0.41, 4.97, 50.16], [4.84, 2.78, 50.44], [4.88, 4.97, 48.17], [3.42, 2.78, 48.12], [1.99, 4.97, 48.13], [1.98, 2.78, 45.99], [0.53, 4.97, 45.99], [4.89, 2.78, 45.98], [4.88, 4.97, 43.85], [3.43, 2.78, 43.85], [1.99, 4.97, 43.85], [1.98, 2.78, 41.69], [0.53, 4.97, 41.69], [4.89, 2.78, 41.69], [4.88, 4.97, 39.53], [3.43, 2.78, 39.53], [1.99, 4.97, 39.52], [1.98, 2.78, 37.37], [0.53, 4.97, 37.37], [4.89, 2.78, 37.36], [4.88, 4.97, 35.21], [3.43, 2.78, 35.21], [1.99, 4.97, 35.2], [1.98, 2.77, 33.02], [0.54, 4.97, 33.07], [4.88, 2.77, 33.06], [4.88, 4.98, 30.96], [3.46, 2.77, 30.87], [2.01, 4.96, 30.88], [2.2, 3.12, 27.86], [0.54, 5.05, 28.89], [5.15, 2.7, 29.01], [1.93, 7.17, 50.2], [0.41, 9.36, 50.16], [4.84, 7.16, 50.44], [4.88, 9.36, 48.17], [3.42, 7.17, 48.12], [1.99, 9.36, 48.13], [1.98, 7.17, 45.99], [0.53, 9.36, 45.99], [4.89, 7.17, 45.98], [4.88, 9.36, 43.85], [3.43, 7.17, 43.85], [1.99, 9.36, 43.85], [1.98, 7.17, 41.69], [0.53, 9.36, 41.69], [4.89, 7.17, 41.69], [4.88, 9.36, 39.53], [3.43, 7.17, 39.53], [1.99, 9.36, 39.52], [1.98, 7.17, 37.37], [0.53, 9.36, 37.37], [4.89, 7.17, 37.36], [4.88, 9.36, 35.21], [3.43, 7.17, 35.21], [1.99, 9.36, 35.2], [1.97, 7.17, 33.06], [0.52, 9.37, 33.06], [4.89, 7.19, 33.07], [4.96, 9.43, 30.82], [3.43, 7.19, 30.98], [2.04, 9.38, 30.88], [2.03, 7.3, 28.68], [5.13, 9.32, 27.44], [4.97, 7.23, 29.0]], "largest_force_eV_per_A": 0.028}, "notes_on_the_results": {"warnings": ["The slab of Si₃N₄ carries a field, by which its levels are put 0.53 eV higher at the interface than in its middle. The values are less sure for that.", "Alone, the slab of Si₃N₄ has states deep in its gap, as a face that isn't fully reconstructed does. Its bare levels, the dipole and the work may therefore be far from a real surface's, and so may the line-up where the crystals hardly bond.", "The joined cell has next to no gap in r²SCAN, so the offsets depend on how the states there are filled.", "The joined cell has rearranged, moving an atom of Ni in ScNiSb by 1.8 Å, and another search could end elsewhere.", "The crystals have begun to react or mix, and the values include that. These atoms have lost at least half of their shortest bonds to their own crystal, and are bonded to the other: 1 Ni of ScNiSb (from Sc to N)."]}, "run_times": ["structure search with the learned potential PET-MAD and D3 (239 atoms): 1,207 s on 16 vCPUs (AMD EPYC).", "r²SCAN+rVV10 potentials and edges of a bulk crystal in our DFT code, 2 runs (3 to 14 atoms): 5 to 7 s each on 16 vCPUs (AMD EPYC).", "HSE06 band edges of a bulk crystal in our DFT code, 2 runs (3 to 14 atoms): 12 to 17 s each on 16 vCPUs (AMD EPYC).", "r²SCAN+rVV10 relaxation of a slab in our DFT code, 5 runs (99 to 239 atoms): 206 to 3,816 s each on 16 vCPUs (AMD EPYC, Intel Xeon).", "r²SCAN+rVV10 single point of a slab in our DFT code, 5 runs (99 to 239 atoms): 46 to 773 s each on 16 vCPUs (AMD EPYC)."]}